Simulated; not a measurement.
{"material": "F-43m CdTe(110) on Fm-3m CeO₂(110)", "family": "junctions of semiconductors and insulators", "design": {"substrate": "CeO2", "film": "CdTe", "fit": 1}, "method": "One abrupt interface between two stoichiometric slabs in vacuum, at 0 K, with the film strained to the substrate. Indices are on the axes of each space group's standard setting. Each crystal was relaxed beforehand in r²SCAN+rVV10 in VASP. The learned potential PET-MAD ranked its faces and endings, and with D3 chose the arrangement, and but for magnetic metals and some other magnets set the film's thinning and inner displacements and each slab's far face, which DFT holds as they are. r²SCAN+rVV10 in our DFT code (PAW, 480 eV, dipole correction) relaxed up to 6 Å on each side of the interface, and the same atoms of each slab alone, for up to three pairs of endings. The values are those of the pair with the highest work of separation less the cost of its two cuts, which is the potential's less what the bare slabs gain in DFT. Band edges are those of the unstrained bulk crystals in HSE06, plus any spin–orbit shift from r²SCAN in VASP, lined up by the atoms' potentials in each slab's middle, and followed to the interface along any field there.", "check_against_measurements": {"summary": "The valence offsets were compared with published measurements on 103 pairs, whatever face was measured, and the conduction offsets on 40, many of them derived from measured gaps. They were 0.91 and 0.93 eV off (root mean square). Half of the valence offsets were within 0.38 eV, but 19 missed by over 1 eV, and the worst by 3.9 eV. Sorted afterwards, those with a face that is said to be made neutral by a partly filled plane, or with a warning of a field, did no better than predicting no change, and those with a gap of over 6 eV were about 1.2 eV off. The work and the dipole are unchecked. About a fifth of the library was added after this comparison: most of its magnets, ordered alloys and semimetals, every crystal of over 24 atoms, and those with Pr, Nd or a noble gas.", "properties": {"valence offset": {"bar": "missed, with a mean error in a change of 0.92 eV, against a bar of 0.35 and 1.76 for predicting no change", "least_change_taken_as_resolved": "0.95 eV"}, "conduction offset": {"bar": "missed, with a mean error in a change of 0.70 eV, against a bar of 0.35 and 1.42 for predicting no change", "least_change_taken_as_resolved": "0.95 eV"}}}, "known_limit": "Our DFT code often warns that a k-mesh, which is shifted off Γ, lacks the crystal's symmetry. For 107 bulk crystals with that warning, the HSE06 gaps were within 0.1 eV of VASP's. Its effect on the slabs is untested.", "warnings": ["Nothing tests how far the two crystals would react in time, or whether this interface could be grown. Other faces, endings or oxygen contents can give very different values."], "caution": "Some of these results are doubtful; see the notes after them.", "substrate": {"formula": "CeO2", "space_group": "Fm-3m", "lattice_lengths_A": [5.422, 5.422, 5.422], "face": "(110)", "cells_in_the_ending": 1, "outer_planes_before_relaxing": "CeO₂, CeO₂ at 1.9 Å", "on_the_relaxed_bare_face": "each element's outermost atom lies at a depth of 0.0 Å for O and 0.1 Å for Ce", "hse06_gap_eV": 3.48, "r2scan_rvv10_gap_without_spin_orbit_coupling_eV": 2.23, "spin_orbit_coupling_included": true, "bare_ionisation_energy_eV": 6.04, "bare_electron_affinity_eV": 2.57}, "film": {"formula": "CdTe", "space_group": "F-43m", "lattice_lengths_A": [6.527, 6.527, 6.527], "face": "(110)", "cells_in_the_ending": 1, "outer_planes_before_relaxing": "CdTe, CdTe at 2.3 Å", "on_the_relaxed_bare_face": "each element's outermost atom lies at a depth of 0.0 Å for Te and 0.8 Å for Cd", "note": "The lattice lengths are the unstrained crystal's, and the bare levels the strained film's.", "hse06_gap_eV": 1.29, "r2scan_rvv10_gap_without_spin_orbit_coupling_eV": 1.17, "spin_orbit_coupling_included": true, "bare_ionisation_energy_eV": 5.48, "bare_electron_affinity_eV": 4.19}, "fit": "2 cells of CdTe(110) on 3 of CeO₂(110), with [001] along [1-1-2], in 62.4 Å² and 130 atoms; the film is strained by +1.7% and +1.7% in the plane and −1.5% along its normal", "values": {"valence_offset_eV": 2.51, "conduction_offset_eV": 0.32, "work_of_separation_J_per_m2": 0.5, "shortest_distance_across_A": 2.23, "interface_dipole_eV": 1.94, "alignment": "staggered (type II), with the lower conduction edge in CeO₂ and the higher valence edge in CdTe"}, "standard_errors": {}, "definitions": {"valence_offset_eV": "The film's valence edge less the substrate's.", "conduction_offset_eV": "The film's conduction edge less the substrate's.", "work_of_separation_J_per_m2": "The energy to part the interface into two relaxed slabs, with the film still strained.", "shortest_distance_across_A": "The shortest distance between an atom of the substrate and one of the film.", "interface_dipole_eV": "How far joining raises the film's levels against the substrate's, from where a common vacuum level puts them."}, "search": ["the learned potential PET-MAD, with D3's dispersion, relaxed 32 placings, and has a work of separation of 0.64 J/m² for this one", "CeO₂ ends, before relaxing and in one cell of its face, in CeO₂, CeO₂ at 1.9 Å", "CdTe ends, before relaxing and in one cell of its face, in CdTe, CdTe at 2.3 Å"], "other_endings": [], "bonding": "shortest distance across 2.23 Å (Cd–O, the film's atom first); contacts within 1.17 times their covalent radii and 0.7 Å of both atoms' shortest: Cd–O 4.8 per nm² at 2.23–2.27 Å, Te–Ce 3.2 per nm² at 3.12–3.20 Å", "structure": {"cell_A": [[3.834, 5.422, 0.0], [-7.668, 5.422, 0.0], [0.0, 0.0, 53.76]], "symbols": "Ce O O Ce O O Ce O O Ce O O Ce O O Ce O O Ce O O Ce O O Ce O O Ce O O Ce O O Ce O O Ce O O Ce O O Ce O O Ce O O Ce O O Ce O O Ce O O Ce O O Ce O O Ce O O Ce O O Ce O O Ce O O Ce O O Ce O O Ce O O Ce O O Ce O O Cd Te Cd Te Cd Te Cd Te Cd Te Cd Te Cd Te Cd Te Cd Te Cd Te Cd Te Cd Te Cd Te Cd Te Cd Te Cd Te Cd Te Cd Te Cd Te Cd Te", "substrate_atoms": 90, "positions_from_the_learned_potential_A": [[-1.92, 8.13, 7.01], [-3.84, 9.41, 6.88], [0.0, 6.84, 6.88], [-3.83, 5.42, 8.64], [-1.91, 6.78, 8.76], [-1.92, 9.48, 8.76], [-1.92, 8.13, 10.72], [-3.84, 9.48, 10.67], [-3.83, 6.78, 10.67], [-0.0, 5.42, 12.58], [-1.92, 6.78, 12.58], [-1.92, 9.49, 12.58], [-1.92, 8.13, 14.5], [-3.83, 4.07, 14.5], [-3.83, 6.78, 14.5], [-3.83, 5.42, 16.41], [-1.92, 6.78, 16.41], [-1.92, 9.49, 16.41], [-1.92, 8.13, 18.33], [-3.83, 9.49, 18.33], [-0.0, 6.78, 18.33], [-3.84, 5.42, 20.2], [-1.91, 6.76, 20.27], [-5.74, 4.07, 20.23], [-1.9, 8.12, 22.23], [-3.81, 9.49, 22.13], [-3.88, 6.78, 22.16], [-3.85, 5.42, 23.94], [-1.85, 6.67, 23.91], [-5.75, 4.13, 24.02], [-5.75, 8.13, 7.01], [-0.01, 3.99, 6.88], [-3.83, 6.84, 6.88], [-3.83, 10.84, 8.64], [-5.75, 6.78, 8.76], [1.92, 4.06, 8.76], [-5.75, 8.13, 10.72], [-0.0, 4.06, 10.67], [0.0, 1.35, 10.67], [-3.83, 5.42, 12.58], [-5.75, 6.78, 12.58], [1.92, 4.07, 12.58], [1.92, 2.71, 14.5], [-3.83, 9.49, 14.5], [0.0, 1.36, 14.5], [0.0, 0.0, 16.41], [-5.75, 6.78, 16.41], [1.92, 4.07, 16.41], [1.92, 2.71, 18.33], [0.0, 4.07, 18.33], [-3.83, 6.78, 18.33], [3.83, 5.42, 20.21], [-5.77, 6.78, 20.26], [1.9, 4.07, 20.26], [1.91, 2.72, 22.19], [-0.02, 4.08, 22.23], [-0.07, 1.33, 22.21], [-3.8, 10.78, 23.97], [-5.82, 6.75, 24.07], [2.07, 4.05, 24.06], [-1.92, 2.71, 7.01], [-3.84, 3.99, 6.88], [0.0, 1.42, 6.88], [0.0, 5.42, 8.64], [-1.91, 1.36, 8.76], [-1.92, 4.06, 8.76], [-1.92, 2.71, 10.72], [-3.84, 4.06, 10.67], [0.0, 6.78, 10.67], [-0.0, 0.0, 12.58], [1.92, 6.78, 12.58], [-1.92, 4.07, 12.58], [-1.92, 2.71, 14.5], [-0.0, 4.07, 14.5], [-0.0, 6.78, 14.5], [0.0, 5.42, 16.41], [1.92, 6.78, 16.41], [-1.92, 4.07, 16.41], [-1.92, 2.71, 18.33], [-3.83, 4.07, 18.33], [-0.0, 1.36, 18.33], [0.0, 5.43, 20.21], [-1.91, 1.35, 20.22], [-1.9, 4.05, 20.26], [-1.93, 2.71, 22.2], [-3.83, 4.07, 22.12], [0.09, 6.78, 22.16], [-0.04, 5.44, 24.0], [1.84, 6.72, 24.33], [-2.05, 4.05, 24.14], [-2.14, 8.42, 46.1], [-3.31, 2.69, 46.88], [-2.44, 3.93, 44.51], [-3.42, 6.62, 44.42], [-2.42, 8.04, 42.17], [-3.4, 2.58, 42.17], [-2.42, 3.97, 39.9], [-3.4, 6.65, 39.9], [-2.42, 8.04, 37.62], [-3.4, 2.58, 37.62], [-2.42, 3.97, 35.35], [-3.4, 6.65, 35.35], [-2.42, 8.04, 33.08], [-3.4, 2.58, 33.08], [-2.42, 3.97, 30.8], [-3.4, 6.65, 30.8], [-2.47, 8.24, 28.54], [-3.44, 2.61, 28.48], [-2.12, 2.75, 25.98], [-3.62, 6.28, 26.93], [1.7, 5.71, 46.1], [-7.15, 5.41, 46.88], [-6.28, 6.64, 44.51], [0.41, 3.9, 44.42], [1.41, 5.32, 42.17], [-7.24, 5.29, 42.17], [-6.26, 6.68, 39.9], [0.43, 3.94, 39.9], [1.41, 5.32, 37.62], [-7.24, 5.29, 37.62], [-6.26, 6.68, 35.35], [0.43, 3.94, 35.35], [1.41, 5.32, 33.08], [-7.24, 5.29, 33.08], [-6.26, 6.68, 30.8], [0.43, 3.94, 30.8], [1.67, 5.53, 28.87], [-7.14, 5.49, 28.28], [-5.52, 7.99, 25.93], [0.14, 4.12, 26.9]], "relaxed_positions_A": [[-1.92, 8.13, 7.01], [-3.84, 9.41, 6.88], [0.0, 6.84, 6.88], [-3.83, 5.42, 8.64], [-1.91, 6.78, 8.76], [-1.92, 9.48, 8.76], [-1.92, 8.13, 10.72], [-3.84, 9.48, 10.67], [-3.83, 6.78, 10.67], [0.0, 5.42, 12.58], [-1.92, 6.78, 12.58], [-1.92, 9.49, 12.58], [-1.92, 8.13, 14.5], [-3.83, 4.07, 14.5], [-3.83, 6.78, 14.5], [-3.83, 5.42, 16.41], [-1.92, 6.78, 16.41], [-1.92, 9.49, 16.41], [-1.92, 8.13, 18.33], [-3.83, 9.49, 18.33], [0.0, 6.78, 18.33], [-3.84, 5.42, 20.22], [-1.91, 6.77, 20.27], [-5.74, 4.07, 20.23], [-1.91, 8.12, 22.22], [-3.82, 9.48, 22.13], [-3.89, 6.78, 22.16], [-3.83, 5.42, 23.95], [-1.85, 6.64, 23.89], [-5.76, 4.12, 24.01], [-5.75, 8.13, 7.01], [-0.01, 3.99, 6.88], [-3.83, 6.84, 6.88], [-3.83, 10.84, 8.64], [-5.75, 6.78, 8.76], [1.92, 4.06, 8.76], [-5.75, 8.13, 10.72], [-0.0, 4.06, 10.67], [0.0, 1.35, 10.67], [-3.83, 5.42, 12.58], [-5.75, 6.78, 12.58], [1.92, 4.07, 12.58], [1.92, 2.71, 14.5], [-3.83, 9.49, 14.5], [0.0, 1.36, 14.5], [0.0, 0.0, 16.41], [-5.75, 6.78, 16.41], [1.92, 4.07, 16.41], [1.92, 2.71, 18.33], [0.0, 4.07, 18.33], [-3.83, 6.78, 18.33], [3.83, 5.42, 20.23], [-5.78, 6.78, 20.25], [1.9, 4.07, 20.26], [1.91, 2.71, 22.2], [-0.02, 4.06, 22.22], [-0.06, 1.33, 22.2], [-3.8, 10.78, 23.97], [-5.85, 6.74, 24.09], [2.04, 4.07, 24.04], [-1.92, 2.71, 7.01], [-3.84, 3.99, 6.88], [0.0, 1.42, 6.88], [0.0, 5.42, 8.64], [-1.91, 1.36, 8.76], [-1.92, 4.06, 8.76], [-1.92, 2.71, 10.72], [-3.84, 4.06, 10.67], [0.0, 6.78, 10.67], [0.0, 0.0, 12.58], [1.92, 6.78, 12.58], [-1.92, 4.07, 12.58], [-1.92, 2.71, 14.5], [0.0, 4.07, 14.5], [0.0, 6.78, 14.5], [0.0, 5.42, 16.41], [1.92, 6.78, 16.41], [-1.92, 4.07, 16.41], [-1.92, 2.71, 18.33], [-3.83, 4.07, 18.33], [0.0, 1.36, 18.33], [0.0, 5.42, 20.23], [-1.91, 1.36, 20.23], [-1.9, 4.06, 20.26], [-1.92, 2.71, 22.21], [-3.81, 4.06, 22.13], [0.11, 6.76, 22.17], [-0.01, 5.42, 24.0], [1.88, 6.71, 24.33], [-2.03, 4.03, 24.14], [-2.12, 8.43, 46.17], [-3.3, 2.7, 46.95], [-2.42, 3.94, 44.58], [-3.4, 6.62, 44.48], [-2.4, 8.04, 42.24], [-3.39, 2.59, 42.24], [-2.4, 3.98, 39.97], [-3.39, 6.66, 39.97], [-2.4, 8.04, 37.69], [-3.39, 2.59, 37.69], [-2.4, 3.98, 35.42], [-3.39, 6.66, 35.42], [-2.4, 8.04, 33.15], [-3.39, 2.59, 33.14], [-2.4, 3.98, 30.87], [-3.39, 6.66, 30.87], [-2.46, 8.26, 28.67], [-3.43, 2.62, 28.51], [-2.09, 2.74, 26.01], [-3.53, 6.36, 26.91], [1.71, 5.72, 46.17], [-7.13, 5.41, 46.95], [-6.26, 6.65, 44.58], [0.43, 3.91, 44.48], [1.43, 5.33, 42.24], [-7.22, 5.3, 42.24], [-6.24, 6.69, 39.97], [0.45, 3.94, 39.97], [1.43, 5.33, 37.69], [-7.22, 5.3, 37.69], [-6.24, 6.69, 35.42], [0.45, 3.94, 35.42], [1.43, 5.33, 33.15], [-7.22, 5.3, 33.14], [-6.24, 6.69, 30.87], [0.45, 3.94, 30.87], [1.67, 5.55, 28.96], [-7.14, 5.49, 28.36], [-5.54, 7.96, 25.97], [0.16, 4.14, 26.93]], "largest_force_eV_per_A": 0.029}, "notes_on_the_results": {"warnings": ["The joined cell has rearranged, moving an atom of Cd in CdTe by 1.5 Å, and another search could end elsewhere."]}, "run_times": ["structure search with the learned potential PET-MAD and D3 (130 atoms): 247 s on 16 vCPUs (AMD EPYC).", "r²SCAN+rVV10 potentials and edges of a bulk crystal in our DFT code (3 atoms): 14 s on 16 vCPUs (AMD EPYC).", "HSE06 band edges of a bulk crystal in our DFT code (3 atoms): 74 s on 16 vCPUs (AMD EPYC).", "r²SCAN+rVV10 potentials and edges of a bulk crystal in our DFT code (2 atoms): 4 s on 16 vCPUs (AMD EPYC).", "HSE06 band edges of a bulk crystal in our DFT code (2 atoms): 9 s on 16 vCPUs (AMD EPYC).", "r²SCAN+rVV10 relaxation of a slab in our DFT code, 2 runs (90 to 130 atoms): 843 to 14,853 s each on 16 vCPUs (AMD EPYC).", "r²SCAN+rVV10 single point of a slab in our DFT code, 2 runs (90 to 130 atoms): 220 to 3,144 s each on 16 vCPUs (AMD EPYC).", "r²SCAN+rVV10 relaxation of a slab in our DFT code (40 atoms): 46 s on 16 vCPUs (AMD EPYC).", "r²SCAN+rVV10 single point of a slab in our DFT code (40 atoms): 77 s on 16 vCPUs (Intel Xeon)."]}